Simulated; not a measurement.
{"reaction": "Ni(EtCp)2 + H → Ni(cyclo[C(CH2CH2)CHCHCHCH])(EtCp) + H2", "what": "Abstraction in the gas: H takes H from C.", "abbreviations": {"EtCp": "ethylcyclopentadienyl, C7H9"}, "about": "One reaction of two uncharged molecules in the gas. The first is a precursor for atomic layer or chemical vapour deposition, a fragment of one or the product of its earlier exchanges, and the other a co-reactant, etchant, by-product or radical that it may meet. Such reactions run where doses overlap, and are only analogues of those on a surface. The reaction was listed by rule, so the same pair may react faster in another way, and its molecules may never have been made. Each is taken as a monomer, though some, such as BH3 and many of Al's, dimerise. Formulas show which atoms are joined, and no multiple bonds.", "method": {"program": "PySCF 2.15.1, in Gaussian basis sets with density fitting. Elements beyond Kr have scalar-relativistic core potentials, and lighter ones no relativity.", "search": "The learned potential OrbMol-v2 searched each molecule's shapes, conformers and spins. It sought the path from random guesses with the bonds half made, and by drawing the free molecules together, and followed each saddle down on both sides. Isomers of one complex are taken to interconvert freely.", "structures": "The lowest few forms of each molecule and the lowest path's saddles were relaxed in ωB97X-D3(BJ), in def2-TZVP with def2-SVP on C and H. So were that path's intermediates, and the reactants' complex and the deepest one where the potential binds them by over 34 kJ/mol, in one whole spin. That functional also gave the harmonic vibrations (by finite differences), the dipoles, the Mayer bond orders and the Hirshfeld charges, whose free atoms are spherical, spin-restricted Hartree–Fock ones.", "energies": "Single points on those structures in def2-TZVPD, with no counterpoise correction. ωB97M-V is the main method, and each molecule has the spin that is lowest in it. Open shells are unrestricted, and so is a singlet saddle, pair's complex or molecule with a partly filled d shell, where ωB97X-D3(BJ) finds that lower. Those states were tested for stability only in that functional, from which the others start. The d⁰ molecules of Cr, Ru and Os were tested too, unless a doubt says otherwise, but are taken as open shells only where all four functionals prefer that by 8 kJ/mol or more, since exact exchange favours it. Other singlet molecules are restricted and untested. r²SCAN has no exact exchange, and usually puts barriers too low. Spin–orbit coupling is left out, but for the levels of free O, OH and halogen atoms, which are from separate first-order PBE0 runs in our DFT code.", "thermal_terms": "Ideal gases at 1 bar, of rigid rotors with unscaled harmonic vibrations, each in one conformer. The entropy of modes under about 100 cm⁻¹ is damped by Grimme's formula. All the methods share these terms.", "rates": "Transition-state theory from the free reactants over each saddle, with Eckart's tunnelling. That is in series with their meeting, as hard spheres 5 Å across, and with the products' parting, by detailed balance with such a meeting (or for a single product, with its falling apart at kT/h). They're forward rates, in the limit of high pressure, with any complex in a steady state. An error of 10 kJ/mol changes one eightfold at 300 °C. The shared entropies' error can be tenfold too, and isn't in the spread."}, "known_errors": ["Against measurements on small molecules, ωB97M-V missed three of our five marks. Its reaction enthalpies are off by 7 kJ/mol on average (8%) in 27 cases with no transition metal, which passed, and by 20 (24%) in 14 with one, which missed. Its 16 rates of abstraction are off threefold on average, which passed. Its 12 other rates are off twentyfold, and their changes between like cases by 106%, which missed. The worst are its only two of transition metals: Ti(NMe2)4 with NH3 is ten million times too slow, for no known reason, and Fe(CO)4 with H2, which changes spin, 20,000 times too fast. Its 20 activation energies are off by 7 kJ/mol (42%), which missed. In that order CCSD(T), which lacks that Ti case, is off by 6%, 16%, elevenfold, eightfold and 21%. Four more cases have no calculated rate. Nearly all the rates are of silanes and germanes, and none is of Mo, W, Ru, Rh or Ir, nor of an exchange between centres, a silylation, an addition to an oxo or a transfer of O.", "In 47 random cases with a rate, most of them small, a separate search from other random starts gave one over ten times higher in 1 (2%), by 300,000 times, and over ten times lower in 2.", "DFT refines only the potential's lowest saddle for a stage, unless that fails. "], "molecules": {"Ni(EtCp)2": {"spin": "triplet", "other_spins_over_it_kJ_mol": {"singlet, as one determinant that mixes spins (⟨S²⟩ is 1.01 in ωB97M-V), so the pure spin's gap can be twice this": {"ωB97M-V": 42.8, "PW6B95-D3(BJ)": 38.4, "PBE0-D3(BJ)": 39.2, "r²SCAN-D4": 33.1}}, "reacting_bonds": ["C–H 1.10 Å, order 0.97"], "charges_e": ["Ni +0.22", "C -0.12"], "dipole_D": 0.49, "symmetry_number": 1}, "H": {"spin": "doublet", "dipole_D": 0.0, "symmetry_number": 1}, "Ni(cyclo[C(CH2CH2)CHCHCHCH])(EtCp)": {"spin": "doublet", "charges_e": ["Ni +0.19"], "dipole_D": 2.03, "symmetry_number": 1}, "H2": {"spin": "singlet", "reacting_bonds": ["H–H 0.76 Å, order 1.00"], "dipole_D": 0.0, "symmetry_number": 2}}, "reaction_enthalpy_at_298_K_kJ_mol": {"ωB97M-V": -0.7, "PW6B95-D3(BJ)": -11.9, "PBE0-D3(BJ)": -9.1, "r²SCAN-D4": -59.5, "range": "58.8 kJ/mol, 290% of their mean size", "signs": "too near zero to tell"}, "of_which_zero_point_kJ_mol": -5.6, "reaction_entropy_at_298_K_J_mol_K": -5.6, "ωB97M-V_reaction_free_energy_at_1_bar_kJ_mol": {"100 °C": 1.0, "200 °C": 0.8, "300 °C": 0.6, "400 °C": 0.2}, "paths": [{"whole_spin": "doublet", "tries": 224, "path": "The lowest that one search found. A lower one may exist.", "another_search": "Those tries were in two searches, and the other's path is 6.0 powers of ten slower at 300 °C in ωB97M-V.", "stages": [{"saddle_between": "the reactants' complex and the products' complex, by descents on the potential, whose saddle is like this one", "imaginary_mode_cm-1": "1328i", "enthalpy_over_the_free_reactants_at_298_K_kJ_mol": {"ωB97M-V": 39.6, "PW6B95-D3(BJ)": 30.8, "PBE0-D3(BJ)": 26.7, "r²SCAN-D4": 10.3, "range": "29.3 kJ/mol, 109% of their mean size", "signs": "agree"}, "of_which_zero_point_kJ_mol": -6.9, "entropy_at_298_K_J_mol_K": -102.7, "parting": ["C–H 1.40 Å, order 0.43"], "forming": ["H–H 0.93 Å, order 0.56"], "charge_on_the_first_reactants_atoms_e": 0.03, "spin_on_them": 1.36, "structure_Å": "Ni 0.00 0.00 0.00; C 0.49 1.23 -3.94; H 1.14 1.84 -4.59; H 1.37 0.21 -3.57; H -0.27 0.68 -4.51; C 0.01 1.91 -2.68; H 0.88 2.31 -2.13; H -0.59 2.79 -2.97; C -0.81 1.03 -1.77; C -1.05 -0.36 -1.90; H -0.66 -1.01 -2.68; C -1.88 -0.78 -0.82; H -2.23 -1.80 -0.63; C -2.16 0.36 -0.01; H -2.76 0.37 0.89; C -1.50 1.48 -0.60; H -1.51 2.50 -0.22; C 1.41 -3.33 -1.03; H 0.60 -2.84 -1.59; H 1.32 -4.42 -1.18; H 2.36 -3.01 -1.47; C 1.33 -2.98 0.46; H 2.14 -3.49 1.00; H 0.39 -3.37 0.89; C 1.41 -1.50 0.75; C 0.81 -0.84 1.85; H 0.18 -1.31 2.61; C 1.15 0.55 1.79; H 0.82 1.32 2.49; C 1.96 0.74 0.64; H 2.37 1.69 0.30; C 2.12 -0.52 0.00; H 2.68 -0.69 -0.92; H 1.96 -0.46 -3.32"}], "lowest_complexes_found": [{"what": "the reactants' complex", "enthalpy_over_the_free_reactants_at_298_K_kJ_mol": {"ωB97M-V": -72.8, "PW6B95-D3(BJ)": -73.9, "PBE0-D3(BJ)": -78.5, "r²SCAN-D4": -123.8, "range": "51.0 kJ/mol, 58% of their mean size", "signs": "agree"}, "entropy_at_298_K_J_mol_K": -117.7, "parting": ["C–H 1.10 Å, order 0.96"], "forming": ["H–H 2.80 Å, order 0.00"], "other_bonds_between_the_two": ["Ni–H 1.43 Å, order 0.88"], "charge_on_the_first_reactants_atoms_e": 0.03, "spin_on_them": 1.04}]}], "rates": {"°C": [100, 200, 300, 400], "log10_rate_constant_cm3_per_molecule_and_s": {"ωB97M-V": [-16.8, -15.6, -14.8, -14.2], "PW6B95-D3(BJ)": [-15.5, -14.7, -14.0, -13.5], "PBE0-D3(BJ)": [-15.0, -14.2, -13.7, -13.2], "r²SCAN-D4": [-12.8, -12.5, -12.2, -12.0], "range": [4.0, 3.1, 2.6, 2.2]}, "ωB97M-V_log10_chance_per_collision": [-8.1, -7.0, -6.3, -5.7], "ωB97M-V_limited_at_300_°C_by": "a saddle", "ωB97M-V_tunnelling_factor_at_the_highest_saddle": [3.5, 2.1, 1.7, 1.5]}, "doubts": ["Some of these results are doubtful; see the notes after them."], "notes_on_the_results": {"doubts": ["The doublet saddle mixes spins (⟨S²⟩ is 1.77 in ωB97M-V, for 0.75), so one determinant describes it poorly, and nothing was projected out.", "On the potential the doublet saddle's descent towards the reactants stops in a strained form, about 65 kJ/mol over them. The way between the two wasn't sought, so the barrier may be higher.", "On the potential the doublet saddle's descent towards the products stops in a strained form, about 75 kJ/mol over them. The way between the two wasn't sought, so the barrier may be higher."]}, "run_times": ["search over shapes, conformers and spins, with the learned potential OrbMol-v2, 2 runs (32 to 33 atoms): 312 to 515 s each on 16 vCPUs (AMD EPYC).", "ωB97X-D3(BJ) relaxations and vibrations, and single points in four functionals, in PySCF, 2 runs (32 to 33 atoms): 8,956 to 10,447 s each on 16 vCPUs (AMD EPYC, Intel Xeon).", "ωB97X-D3(BJ) relaxations and vibrations, and single points in four functionals, in PySCF, 2 runs (1 to 2 atoms): 3 to 8 s each on 4 vCPUs (AMD EPYC).", "search over shapes, conformers and spins, with the learned potential OrbMol-v2 (2 atoms): 12 s on 4 vCPUs (Intel Xeon).", "search for a reaction's path, with the learned potential OrbMol-v2, 2 runs (34 atoms): 2,174 to 3,158 s each on 16 vCPUs (AMD EPYC).", "ωB97X-D3(BJ) saddle search and vibrations, and single points in four functionals, in PySCF, 2 runs (34 atoms): 7,962 to 9,677 s each on 16 vCPUs (AMD EPYC, Intel Xeon).", "ωB97X-D3(BJ) relaxation of a complex, its vibrations, and single points in four functionals, in PySCF, 2 runs (34 atoms): 7,783 to 8,859 s each on 16 vCPUs (AMD EPYC)."]}